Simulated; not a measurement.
{"property": "the binding of an adsorbed atom to a step, and its effect on the step's energy", "crystal": "fcc Co", "terrace": "(111)", "step": "the B step (close-packed, with a triangular microfacet)", "guest": "C", "series": ["Adsorbed atoms at the B step (close-packed, with a triangular microfacet) on fcc Co(111), by the guest", "C adsorbed at steps, by the surface and its step"], "method": "Plane-wave PAW DFT in VASP 6.6.1, in r²SCAN+rVV10, PBEsol and RPBE, with the datasets C and Co (made for PBE), a cutoff of 400 eV and 0.3 eV of first-order Methfessel–Paxton smearing, from which the energies are extrapolated to none. In rVV10, b is 11.95. PBEsol relaxed the atoms, keeping their symmetry, until no force passed 0.018 eV/Å, with rough real-space projectors and 12 k-points in the whole zone. Each method's energy is a single point on that structure, stretched to the method's own bulk lattice, on 20 k-points in PBEsol and as dense a mesh in the others. The host began ferromagnetic, with collinear spins. The guest began with no moment. The guest's moment is that within its PAW sphere, and is positive along the magnetisation. There is no spin–orbit, zero-point or thermal term. No reconstruction was tried, though some real faces and edges have one. The slab is a (332) vicinal face of 81 atoms, about 5 layers thick with its lowest 39 atoms held, whose terraces are 11.3 Å wide. It has one guest in each 7.3 Å along the steps. All sites share that cell and k-mesh, and the single points have a dipole correction.", "definitions": "The guest was relaxed from 4 hollow, bridge and top sites in the terrace's middle, and from 7 at the step: the hollows beside its edge or its foot, which is the lower terrace's first bare row, and the edge's bridges and tops. Of those starts, 5 were stopped after at most 15 steps, while still moving and over 0.5 eV above the lowest at the same place. Starts that ended alike are listed once, and one that slid to a repeat of a terrace's site nearer to a step is left out, though it can lie lower. Up to three sites at each place, within 0.25 eV of its lowest, then had each method's single point. No vibrations were calculated, so some sites may be saddles. Sites under the surface, at kinks or in place of a host's atom weren't tried, and may lie lower. The binding is the lowest energy in the terrace's middle less the lowest at the step, so a positive one means that the guest gathers at steps. The ratio of occupancies is the Boltzmann factor of that alone, for dilute guests in equilibrium. The change in the step's energy is for moving one guest from the terraces to each 7.3 Å of step. Distances are PBEsol's, with the edge and the terrace's plane taken at the unrelaxed sites, and neighbours' coordinates are along the step, across it towards the lower terrace, and up from the terrace. A change in the work function is from the clean slab's, is converged only to about 0.04 eV, and is left out where a run's density hadn't settled enough for that.", "known_errors": "This method missed our check against 30 observations of whether a guest gathers at steps, which asked it to beat always guessing steps. The sign of r²SCAN+rVV10's binding was right in 27 of the 29 that it was run on, and PBEsol's and RPBE's in 28 of 30, exactly as many as by that guess. Every wrong sign was that of a binding within about 0.06 eV of zero, and r²SCAN+rVV10's for Fe in Pt compared unlike magnetic states. The test is weak: only two of the observed guests stay on terraces, several were seen as rows and not as single atoms, and it doesn't test the binding's size. Those counts are for our usual k-mesh. On a denser one, r²SCAN+rVV10's binding of S on Cu(100) goes from just under zero to 0.02 eV, which makes that sign wrong too. The cell's size is the largest numerical error that we found. In PBEsol tests of guests on Cu, Mo and Ru, terraces about 1.5 times as wide moved the binding by 0.01 to 0.12 eV, which is 5 to 40% of those over 0.1 eV. From five to seven layers, that of Cu in Mo ranged from 0.30 to 0.35 eV. From five to eight, that of In in Cu fell from 0.13 to 0.09 eV, though on a denser k-mesh only from 0.11 to 0.10. Denser meshes moved four guests' bindings by at most 0.02 eV (17%), but that of S on a thinner slab of Cu(100) from 0.03 to 0.06 eV. For 40 guests on Cu and Ag that we chose for their sensitivity to the mesh, one 1.4 times as dense each way as our usual one moved the bindings by a median of 0.03 eV and by at most 0.05 eV, and those over 0.1 eV by 4 to 30%. On Al, a mesh 1.7 times as dense each way as our usual one moved them by up to 0.05 eV, which took that of Ag from 0.25 to 0.20 eV (20%). Relaxing in each method moved those of In and O on Cu, which have no spin, by under 0.01 eV (5%). In r²SCAN+rVV10 it lowered that of Mo in Cu, whose moment differs between methods, by 0.03 eV (19%). Randomly moved starts found no lower site in four cases. For cobalt, r²SCAN+rVV10 may be unreliable. Unlike PBEsol, RPBE and the LDA, it puts the fcc crystal below the hcp one in our runs, and its energies of steps on fcc Co(100) are 53 to 71% above PBEsol's.", "binding_to_the_step_eV": {"r²SCAN+rVV10": 0.61, "PBEsol": 0.5, "RPBE": 0.38}, "lowest_at_the_step": {"r²SCAN+rVV10": "site 4", "PBEsol": "site 3", "RPBE": "site 3"}, "check_of_the_k_mesh": "On the relaxations' mesh, which is about 1.5 times as coarse each way, PBEsol's binding changes by +24 meV (5%), and its energies relative to the terrace by up to 24 meV. The values' own mesh usually errs by much less.", "log10_of_the_ratio_of_the_best_step_site's_occupancy_to_the_best_terrace_site's": {"25 °C": {"r²SCAN+rVV10": 10.2, "PBEsol": 8.5, "RPBE": 6.3}, "200 °C": {"r²SCAN+rVV10": 6.4, "PBEsol": 5.4, "RPBE": 4.0}, "400 °C": {"r²SCAN+rVV10": 4.5, "PBEsol": 3.8, "RPBE": 2.8}}, "change_in_the_step's_energy_at_this_coverage_meV_per_ang": {"r²SCAN+rVV10": -81, "PBEsol": -69, "RPBE": -50}, "clean_step_energy_from_thicker_slabs_meV_per_ang": {"r²SCAN+rVV10": 178, "PBEsol": 191, "RPBE": 150}, "sites": [{"site": 1, "place": "on the terrace, in an hcp hollow", "nearest_atoms": "3 Co of the terrace at 1.76 Å", "above_the_terrace's_plane_ang": 0.96, "energy_relative_to_the_lowest_on_the_terrace_eV": {"PBEsol": 0.0, "RPBE": 0.0}, "moment_muB": {"r²SCAN+rVV10": -0.2, "PBEsol": -0.1, "RPBE": -0.1}, "neighbours_from_the_guest_ang": ["Co -1.29 -0.74 -0.94", "Co 1.29 -0.74 -0.94", "Co 0.00 1.49 -0.94", "Co 0.00 0.01 -2.93", "Co 0.00 -2.84 -0.96", "Co 2.47 1.43 -0.99", "Co -2.47 1.43 -0.99"]}, {"site": 2, "place": "on the terrace, in an fcc hollow", "nearest_atoms": "3 Co of the terrace at 1.77 Å", "above_the_terrace's_plane_ang": 1.05, "energy_relative_to_the_lowest_on_the_terrace_eV": {"PBEsol": 0.23, "RPBE": 0.2}, "moment_muB": {"r²SCAN+rVV10": -0.1, "PBEsol": -0.1, "RPBE": -0.1}}, {"site": 3, "place": "at the step", "nearest_atoms": "1 Co of the terrace at 1.79 Å, 1 Co of the edge at 1.80 Å and 2 Co of the foot at 1.87 Å", "beyond_the_edge_ang": 1.51, "above_the_edge_ang": -0.85, "energy_relative_to_the_lowest_on_the_terrace_eV": {"PBEsol": -0.5, "RPBE": -0.38}, "moment_muB": {"r²SCAN+rVV10": -0.2, "PBEsol": -0.1, "RPBE": -0.1}, "neighbours_from_the_guest_ang": ["Co 0.00 1.41 -1.10", "Co 0.00 -1.59 0.83", "Co -1.27 -0.77 -1.13", "Co 1.27 -0.77 -1.13", "Co 2.46 -1.60 0.78", "Co -2.46 -1.60 0.78", "Co 2.47 1.36 -1.17", "Co -2.47 1.36 -1.17", "Co 0.00 -2.94 -1.12", "Co 0.00 -0.06 -3.15"]}, {"site": 4, "place": "at the step", "nearest_atoms": "1 Co of the foot at 1.84 Å, 2 Co of the terrace at 1.96 Å and 2 Co of the edge at 1.97 Å", "beyond_the_edge_ang": 1.67, "above_the_edge_ang": -0.68, "energy_relative_to_the_lowest_on_the_terrace_eV": {"PBEsol": -0.42, "RPBE": -0.27}, "moment_muB": {"r²SCAN+rVV10": -0.1, "PBEsol": -0.1, "RPBE": -0.1}}], "clean_slab_in_PBEsol": {"work_function_eV": 4.91, "atom_of_the_terrace": {"neighbours_within_2.9_ang": 9, "filled_d_states'_centre_relative_to_the_Fermi_level_eV": -2.08}, "atom_of_the_foot": {"neighbours_within_2.9_ang": 11, "filled_d_states'_centre_relative_to_the_Fermi_level_eV": -2.21}, "atom_of_the_edge": {"neighbours_within_2.9_ang": 7, "filled_d_states'_centre_relative_to_the_Fermi_level_eV": -2.0}}, "bulk_lattices_ang": {"r²SCAN+rVV10": {"a": 3.503}, "PBEsol": {"a": 3.462}, "RPBE": {"a": 3.552}}, "bulk_moments_muB": {"r²SCAN+rVV10": 1.88, "PBEsol": 1.62, "RPBE": 1.7}, "doubts": ["Some of these results are doubtful; see the notes after them."], "notes_on_the_results": {"doubts": ["The single points leave forces of up to 0.43 eV/Å in r²SCAN+rVV10 and 0.50 eV/Å in RPBE, so relaxing further in those methods would change the energy more than usual."]}, "run_times": ["r²SCAN+rVV10 fit of a bulk lattice, in VASP (1 atoms): 258 s on 16 vCPUs (AMD EPYC).", "PBEsol fit of a bulk lattice, in VASP (1 atoms): 46 s on 16 vCPUs (Intel Xeon).", "RPBE fit of a bulk lattice, in VASP (1 atoms): 104 s on 16 vCPUs (AMD EPYC).", "PBEsol relaxation of a slab, in VASP, which ended unfinished, 2 runs (27 atoms): 2,250 to 3,512 s each on 16 vCPUs (AMD EPYC).", "PBEsol relaxation of a slab, in VASP (27 atoms): 654 s on 16 vCPUs (AMD EPYC).", "PBEsol relaxation of a slab, in VASP, 6 runs (82 atoms): 2,042 to 4,908 s each on 32 vCPUs (AMD EPYC, Intel Xeon).", "PBEsol relaxation of a slab, in VASP, which ended unfinished, 9 runs (82 atoms): 3,041 to 5,565 s each on 32 vCPUs (AMD EPYC, Intel Xeon).", "PBEsol single point of a slab, in VASP, 7 runs (81 to 82 atoms): 2,781 to 5,106 s each on 32 vCPUs (AMD EPYC, Intel Xeon).", "r²SCAN+rVV10 single point of a slab, in VASP, 5 runs (82 atoms): 5,022 to 7,842 s each on 32 vCPUs (AMD EPYC, Intel Xeon).", "RPBE single point of a slab, in VASP, 5 runs (82 atoms): 3,774 to 5,593 s each on 32 vCPUs (AMD EPYC, Intel Xeon)."]}